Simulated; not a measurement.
{"what": "One O atom of 25 eV hits bare Cu(111), along the normal, as an ion from a plasma would", "aimed_at": "point 1 of an evenly scattered sequence", "series": "Other records change one of the energy, the projectile, the angle, the aim and the surface.", "method": "Born–Oppenheimer dynamics on r²SCAN forces from plane-wave PAW DFT in VASP, at a cutoff of 400 eV, with the PAW files Cu and O_GW_new, the Γ point, Gaussian smearing of 0.2 eV and no dipole correction. Our script moved the atoms by velocity Verlet, with a varying time step. The slab was relaxed in r²SCAN, to forces of 0.03 eV/Å, and starts at rest, with no thermal or zero-point motion. The O arrives as a neutral atom with 25 eV far from the surface, and stands for an ion that has been neutralised on its way in. It starts 1.0 Å beyond a bond's length, without spin, which the metal would soon quench, and at the speed that gives the total energy of the spin-polarised atom far away. The atoms at the slab's back are on weak springs, with friction and a mass of at least 16 daltons, so that they take up the shock as a deep solid would. Atoms over 5.2 Å to the side of the first contact have a weaker friction, which takes up what would have spread sideways, unless the projectile has touched them or they're off their sites. Spin-polarised states are tried as atoms come loose, but only for H and for those with two or more unpaired electrons when free, and not always for fast ones, which can be taken out from 1 Å beyond a bond's length. If a trial's state is lower, and the atom or group that gains the moment is loose, that gets the difference back as motion, having been pulled back by too high a state. Otherwise the difference is lost. Whatever comes clear of the slab is taken out of the cell, and its energy is corrected for the rest of its way by calculating it and the slab apart. The run ends 60 fs after the last atom had 1 eV or was on its way out, or at a limit of time or steps. It goes on for up to 510 fs after the hardest collision while a halogen, or a projectile heavier than He, is driven in and most of the energy is potential, since it may then rebound. This one first stopped at 129 fs, and was continued in case a displaced atom had been slow only at its turning point. If a bond has changed, an atom other than H is over 2 Å from its place, or the slab has gained or lost an atom, it's then relaxed with its back held, which is a sudden quench.", "surface": "The slab was cut from the bulk crystal, with 5 atomic layers. The lowest 2 are held at the bulk's places. For this impact it was repeated sideways, to 2.58 times the area. The cell is Cu₁₅₅, over 170 Å², and 8.2 Å thick. Here only 31 atoms count as its back, and the rest are free.", "known_errors": "This is one trajectory, and no yield or mean. The first collision changes smoothly with the aim and the energy, but what leaves and what damage stays can change wholly with a shift of a few tenths of an Å, as a real surface's vibrations would bring. The surface is undamaged, where one under a plasma is soon disordered. The electrons stay in their ground state, so an ion's neutralisation energy and any heating of the electrons are left out. Along the part of its path that lies no more than 1 Å outside the slab, Lindhard and Scharff's formula puts the projectile's loss to them at 1.8 eV (7% of its energy), which is only a rough guide for so slow an atom. The usual cells' sizes and frictions were tested with the learned potential NEP89 and a ZBL repulsion, on 780 impacts of Ar at 25 to 75 eV on 13 surfaces, against cells of about 800 to 1,500 atoms, which for the amorphous ones were wider but no deeper. The projectile's fate was the same in 97%, and the energy that it kept differed by a mean 0.4% of the impact's. Where either cell lost an atom off its top, both lost as many in about 70%. The counts of broken bonds differed by 28% of their mean. This sort of impact hasn't been checked against measurements.", "doubts": ["Some of these results are doubtful; see the notes after them."], "depths": "Depths count down from the host's top, which is the highest atom of its own elements in the slab at rest, outside any loose molecule, and are negative above that. Bonds are judged by distance.", "first_atoms_near_the_line_of_flight_in_r²SCAN": [{"atom": "Cu", "depth_Å": 0.0, "off_the_line_by_Å": 0.71, "bonded_to": "9 Cu", "its_shortest_bond_Å": 2.51, "Bader_charge_e": -0.03}, {"atom": "Cu", "depth_Å": 0.0, "off_the_line_by_Å": 1.9, "bonded_to": "9 Cu", "its_shortest_bond_Å": 2.51, "Bader_charge_e": -0.03}, {"atom": "Cu", "depth_Å": 0.0, "off_the_line_by_Å": 1.96, "bonded_to": "9 Cu", "its_shortest_bond_Å": 2.51, "Bader_charge_e": -0.03}, {"atom": "Cu", "depth_Å": 2.08, "off_the_line_by_Å": 0.74, "bonded_to": "12 Cu", "its_shortest_bond_Å": 2.51, "Bader_charge_e": 0.03}], "outcome_in_r²SCAN": "The O is reflected, and keeps 9.70 eV (38.8% of its energy). Nothing else leaves within 526 fs. No bond is left broken or new.", "the_trajectory_in_r²SCAN": {"fs": 526, "steps": 166, "the_projectile's_greatest_depth_Å": -0.48, "its_closest_approaches_Å": {"Cu": 1.15}, "what_came_clear": [{"what": "O", "through": "the top", "clear_after_fs": 56, "kinetic_energy_far_away_eV": 9.7, "degrees_from_the_normal": 53, "turned_by_degrees": 127, "cost_of_the_rest_of_its_way_when_taken_out_eV": -0.25}], "greatest_kinetic_energy_of_one_of_the_slab's_atoms_eV": {"Cu": {"in_the_trajectory": 8.48, "from_a_head-on_collision_of_two_free_atoms": 16.07}}, "where_the_energy_is_at_the_end_eV": {"the_motion_of_all_that_left": 9.7, "the_motion_of_all_that_stayed": 3.29, "potential_energy": 3.49, "taken_up_by_friction": 8.04, "lost_by_the_total's_error": 0.47}, "some_steps": {"columns": ["fs", "the projectile's depth, Å", "its kinetic energy, eV", "its nearest atom, Å", "the slab's kinetic energy, eV", "the potential energy, eV"], "rows": [[0.5, -2.81, 24.83, "Cu 2.90", 0.0], [4.1, -2.18, 26.07, "Cu 2.29", 0.0, -1.63], [7.6, -1.55, 27.7, "Cu 1.70", 0.01, -3.37], [11.3, -0.93, 16.89, "Cu 1.19", 0.46, 6.99], [12.6, -0.77, 11.82, "Cu 1.15", 2.33, 10.3], [16.1, -0.58, 17.77, "Cu 1.52", 8.09, -1.66], [20.6, -0.48, 12.14, "Cu 1.36", 9.07, 3.06], [26.0, -0.6, 12.35, "Cu 1.47", 11.63, 0.25], [30.9, -0.87, 13.87, "Cu 1.63", 11.1, -0.74], [36.0, -1.22, 12.24, "Cu 1.52", 9.58, 2.42], [46.4, -2.11, 11.17, "Cu 2.21", 7.7, 5.41], [51.9, -2.52, 10.01, "Cu 2.67", 7.28, 7.0], [93.0, null, null, null, 4.83, 9.32], [514.3, null, null, null, 3.54, 3.37]]}}, "the_hardest_collision": {"about": "The step with the greatest force on the projectile, before anything had left. Its potential energy counts from the slab at rest and the projectile far away, and is a single point in each method on r²SCAN's structures. ", "fs": 12.6, "depth_Å": -0.77, "nearest_atom": "Cu", "distance_Å": 1.15, "r²SCAN_force_eV_per_Å": 80.1, "the_projectile's_kinetic_energy_eV": 11.82, "potential_energy_eV": {"r²SCAN": 10.3, "r²SCAN+rVV10": 10.19, "PBEsol": 9.36, "RPBE": 11.03}, "the_methods'_spread": "1.67 eV, which is 7% of the impact's energy"}, "starting_structure": {"about": "36 atoms at and beneath the first contact, relaxed in r²SCAN. All places are in Cartesian Å, with x and y from the aim, and z from the host's top. The line of flight crosses x = y = 0 at z = 2.00.", "cell": [[13.081, 5.035, 0.0], [-10.901, 8.811, 0.0], [0.0, 0.0, 22.2]], "atoms": ["Cu -0.71 -0.04 0.00", "Cu 1.46 1.22 0.00", "Cu 1.47 -1.31 0.00", "Cu -0.72 2.47 0.00", "Cu -0.72 -2.56 0.00", "Cu -2.90 1.22 0.00", "Cu -2.89 -1.30 0.00", "Cu 3.65 -0.04 0.00", "Cu 1.47 3.74 0.00", "Cu 1.47 -3.82 0.00", "Cu 3.65 2.48 0.00", "Cu 3.65 -2.56 0.00", "Cu -2.90 3.74 0.00", "Cu -2.89 -3.82 0.00", "Cu -0.71 4.99 0.00", "Cu -5.08 -0.04 0.00", "Cu -0.71 -5.07 0.00", "Cu 0.74 -0.04 -2.08", "Cu -1.44 1.22 -2.08", "Cu -1.44 -1.30 -2.08", "Cu 0.74 2.48 -2.08", "Cu 0.74 -2.56 -2.08", "Cu 2.92 1.22 -2.08", "Cu 2.92 -1.30 -2.08", "Cu -3.61 -0.04 -2.08", "Cu -1.44 3.74 -2.08", "Cu -1.44 -3.82 -2.08", "Cu -3.62 2.47 -2.08", "Cu -3.63 -2.56 -2.08", "Cu 2.92 3.74 -2.08", "Cu 0.01 1.22 -4.16", "Cu 0.01 -1.30 -4.15", "Cu -2.17 -0.04 -4.16", "Cu 2.20 -0.04 -4.16", "Cu -2.16 2.48 -4.16", "Cu 2.19 2.48 -4.15"]}, "notes_on_the_results": {"doubts": ["The total energy fell by up to 0.82 eV (3% of the impact's energy)."]}, "run_times": ["r²SCAN relaxation in VASP (155 atoms): 2,697 s on 32 vCPUs (Intel Xeon).", "single points of a free atom or molecule in VASP, in several spin states (r²SCAN) (1 atoms): 85 s on 16 vCPUs (AMD EPYC).", "a leg of a r²SCAN trajectory in VASP, 5 runs (156 atoms): 1,580 to 12,316 s each on 32 vCPUs (AMD EPYC, Intel Xeon).", "r²SCAN relaxation in VASP, after an impact (155 atoms): 4,893 s on 32 vCPUs (Intel Xeon).", "single points in VASP (r²SCAN, r²SCAN+rVV10, PBEsol, RPBE), 2 runs (155 to 156 atoms): 1,299 to 1,386 s each on 32 vCPUs (AMD EPYC, Intel Xeon).", "single points of a free atom or molecule in VASP, in several spin states (r²SCAN, r²SCAN+rVV10, PBEsol, RPBE) (1 atoms): 234 s on 16 vCPUs (AMD EPYC).", "r²SCAN single point in VASP, with Bader's charges by critic2 (155 atoms): 992 s on 32 vCPUs (Intel Xeon)."]}